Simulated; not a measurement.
{"material": "P-4m2 AlInAs₂(112) [zincblende (110)] on F-43m BAs(110)", "family": "junctions of semiconductors and insulators", "design": {"substrate": "BAs", "film": "AlInAs2", "fit": 1}, "method": "One abrupt interface between two stoichiometric slabs in vacuum, at 0 K, with the film strained to the substrate. Indices are on the axes of each space group's standard setting. Each crystal was relaxed beforehand in r²SCAN+rVV10 in VASP. The learned potential PET-MAD ranked its faces and endings, and with D3 chose the arrangement, and but for magnetic metals and some other magnets set the film's thinning and inner displacements and each slab's far face, which DFT holds as they are. r²SCAN+rVV10 in our DFT code (PAW, 480 eV, dipole correction) relaxed up to 6 Å on each side of the interface, and the same atoms of each slab alone, for up to three pairs of endings. The values are those of the pair with the highest work of separation less the cost of its two cuts, which is the potential's less what the bare slabs gain in DFT. Band edges are those of the unstrained bulk crystals in HSE06, plus any spin–orbit shift from r²SCAN in VASP, lined up by the atoms' potentials in each slab's middle, and followed to the interface along any field there.", "check_against_measurements": {"summary": "The valence offsets were compared with published measurements on 103 pairs, whatever face was measured, and the conduction offsets on 40, many of them derived from measured gaps. They were 0.91 and 0.93 eV off (root mean square). Half of the valence offsets were within 0.38 eV, but 19 missed by over 1 eV, and the worst by 3.9 eV. Sorted afterwards, those with a face that is said to be made neutral by a partly filled plane, or with a warning of a field, did no better than predicting no change, and those with a gap of over 6 eV were about 1.2 eV off. The work and the dipole are unchecked. About a fifth of the library was added after this comparison: most of its magnets, ordered alloys and semimetals, every crystal of over 24 atoms, and those with Pr, Nd or a noble gas.", "properties": {"valence offset": {"bar": "missed, with a mean error in a change of 0.92 eV, against a bar of 0.35 and 1.76 for predicting no change", "least_change_taken_as_resolved": "0.95 eV"}, "conduction offset": {"bar": "missed, with a mean error in a change of 0.70 eV, against a bar of 0.35 and 1.42 for predicting no change", "least_change_taken_as_resolved": "0.95 eV"}}}, "known_limit": "Our DFT code often warns that a k-mesh, which is shifted off Γ, lacks the crystal's symmetry. For 107 bulk crystals with that warning, the HSE06 gaps were within 0.1 eV of VASP's. Its effect on the slabs is untested.", "warnings": ["AlInAs₂ is a small ordered cell, which stands for a crystal whose mixed atoms are usually disordered. Its gap and band edges may differ from a random one's by a few tenths of an eV.", "Nothing tests how far the two crystals would react in time, or whether this interface could be grown. Other faces, endings or oxygen contents can give very different values."], "substrate": {"formula": "BAs", "space_group": "F-43m", "lattice_lengths_A": [4.78, 4.78, 4.78], "face": "(110)", "cells_in_the_ending": 1, "outer_planes_before_relaxing": "BAs, BAs at 1.7 Å", "on_the_relaxed_bare_face": "each element's outermost atom lies at a depth of 0.0 Å for As and 0.5 Å for B", "hse06_gap_eV": 1.75, "r2scan_rvv10_gap_without_spin_orbit_coupling_eV": 1.34, "spin_orbit_coupling_included": true, "bare_ionisation_energy_eV": 5.45, "bare_electron_affinity_eV": 3.69}, "film": {"formula": "AlInAs2", "space_group": "P-4m2", "lattice_lengths_A": [4.14, 4.14, 5.898], "face": "(112)", "cells_in_the_ending": 1, "outer_planes_before_relaxing": "AlInAs₂, AlInAs₂ at 2.2 Å", "on_the_relaxed_bare_face": "each element's outermost atom lies at a depth of 0.0 Å for As, 0.7 Å for In and 0.8 Å for Al", "note": "The lattice lengths are the unstrained crystal's, and the bare levels the strained film's.", "hse06_gap_eV": 1.4, "r2scan_rvv10_gap_without_spin_orbit_coupling_eV": 1.22, "spin_orbit_coupling_included": true, "bare_ionisation_energy_eV": 5.34, "bare_electron_affinity_eV": 3.94}, "fit": "1 cell of AlInAs₂(112) on 3 of BAs(110), with [1-10] along [1-1-2], in 48.5 Å² and 128 atoms; the film is strained by +0.0% and −0.4% in the plane and +0.2% along its normal", "values": {"valence_offset_eV": -0.25, "conduction_offset_eV": -0.6, "work_of_separation_J_per_m2": 1.06, "shortest_distance_across_A": 2.07, "interface_dipole_eV": -0.36, "alignment": "staggered (type II), with the lower conduction edge in AlInAs₂ and the higher valence edge in BAs"}, "standard_errors": {}, "definitions": {"valence_offset_eV": "The film's valence edge less the substrate's.", "conduction_offset_eV": "The film's conduction edge less the substrate's.", "work_of_separation_J_per_m2": "The energy to part the interface into two relaxed slabs, with the film still strained.", "shortest_distance_across_A": "The shortest distance between an atom of the substrate and one of the film.", "interface_dipole_eV": "How far joining raises the film's levels against the substrate's, from where a common vacuum level puts them."}, "search": ["the learned potential PET-MAD, with D3's dispersion, relaxed 32 placings, and has a work of separation of 1.10 J/m² for this one", "BAs ends, before relaxing and in one cell of its face, in BAs, BAs at 1.7 Å", "AlInAs₂ ends, before relaxing and in one cell of its face, in AlInAs₂, AlInAs₂ at 2.2 Å", "AlInAs₂'s indices are on its ordered cell's axes, and its (112) is the (110) face of its parent zincblende"], "other_endings": [], "bonding": "shortest distance across 2.07 Å (As–B, the film's atom first); contacts within 1.17 times their covalent radii and 0.7 Å of both atoms' shortest: As–B 2.1 per nm² at 2.07 Å, Al–B 2.1 per nm² at 2.18 Å, As–As 2.1 per nm² at 2.55 Å, In–As 2.1 per nm² at 2.55 Å", "structure": {"cell_A": [[3.38, 4.78, 0.0], [-6.761, 4.78, 0.0], [0.0, 0.0, 60.48]], "symbols": "B As B As B As B As B As B As B As B As B As B As B As B As B As B As B As B As B As B As B As B As B As B As B As B As B As B As B As B As B As B As B As B As B As B As B As B As B As B As B As B As B As B As As In Al As As In Al As As In Al As As In Al As As In Al As As In Al As As In Al As As In Al As As In Al As As In Al As As In Al As", "substrate_atoms": 84, "positions_from_the_learned_potential_A": [[-1.69, 6.9, 8.17], [-3.38, 5.9, 7.65], [-3.38, 9.56, 9.47], [-5.07, 3.61, 9.49], [-1.69, 7.16, 11.19], [-3.38, 5.97, 11.17], [-3.38, 4.78, 12.87], [-1.69, 8.37, 12.87], [-1.69, 7.17, 14.56], [-3.38, 5.98, 14.56], [-3.38, 4.78, 16.25], [-5.07, 3.59, 16.25], [-1.69, 7.17, 17.94], [-3.38, 5.98, 17.94], [-3.38, 9.56, 19.63], [-5.07, 3.59, 19.63], [-1.69, 7.17, 21.32], [-3.38, 5.98, 21.32], [-3.38, 4.78, 23.01], [-5.07, 3.59, 23.01], [-1.69, 7.17, 24.7], [-3.38, 5.98, 24.7], [-3.4, 4.77, 26.41], [-1.7, 8.35, 26.38], [-1.73, 7.16, 28.06], [-3.39, 5.93, 28.13], [-3.44, 4.63, 29.83], [-1.74, 8.21, 29.87], [-5.07, 6.9, 8.17], [-0.0, 1.12, 7.65], [-0.0, 4.78, 9.47], [1.69, 3.61, 9.49], [-5.07, 7.16, 11.19], [0.0, 1.19, 11.17], [0.0, 0.0, 12.87], [1.69, 3.59, 12.87], [1.69, 2.39, 14.56], [0.0, 1.2, 14.56], [0.0, 0.0, 16.25], [1.69, 3.59, 16.25], [-5.07, 7.17, 17.94], [0.0, 1.2, 17.94], [-0.0, 4.78, 19.63], [1.69, 3.59, 19.63], [1.69, 2.39, 21.32], [0.0, 1.2, 21.32], [0.0, 0.0, 23.01], [1.69, 3.59, 23.01], [-5.07, 7.17, 24.7], [-0.0, 1.2, 24.7], [-6.75, 4.78, 26.35], [1.7, 3.59, 26.37], [-5.04, 7.19, 28.06], [0.05, 1.24, 28.03], [-3.3, 9.36, 29.38], [1.67, 3.76, 29.66], [-1.69, 2.12, 8.17], [-0.0, 5.9, 7.65], [-3.38, 4.78, 9.47], [-1.69, 3.61, 9.49], [-1.69, 2.38, 11.19], [0.0, 5.97, 11.17], [0.0, 4.78, 12.87], [-1.69, 3.59, 12.87], [-1.69, 2.39, 14.56], [0.0, 5.98, 14.56], [0.0, 4.78, 16.25], [-1.69, 3.59, 16.25], [-1.69, 2.39, 17.94], [0.0, 5.98, 17.94], [-3.38, 4.78, 19.63], [-1.69, 3.59, 19.63], [-1.69, 2.39, 21.32], [0.0, 5.98, 21.32], [0.0, 4.78, 23.01], [-1.69, 3.59, 23.01], [-1.69, 2.39, 24.7], [-0.0, 5.98, 24.7], [-0.0, 4.78, 26.38], [-1.69, 3.59, 26.39], [-1.69, 2.32, 28.05], [-0.04, 6.0, 28.05], [-0.07, 4.89, 29.74], [-1.64, 3.53, 29.7], [-4.06, 5.29, 52.83], [-1.6, 4.94, 52.07], [1.72, 2.57, 52.03], [-0.61, 2.61, 52.65], [2.77, 4.14, 50.5], [-4.75, 4.12, 50.55], [-1.37, 1.71, 50.5], [-0.45, 6.45, 50.31], [-0.6, 2.93, 48.46], [2.01, 2.87, 48.33], [-1.38, 5.28, 48.33], [-3.85, 5.19, 48.29], [-0.59, 6.53, 46.36], [-1.35, 1.69, 46.28], [-4.73, 4.09, 46.27], [-3.82, 8.8, 46.19], [-3.95, 5.32, 44.28], [-1.34, 5.27, 44.19], [2.04, 2.88, 44.19], [-0.43, 2.82, 44.1], [2.82, 4.12, 42.2], [-4.71, 4.06, 42.11], [-1.33, 1.68, 42.11], [-0.41, 6.4, 42.02], [-0.55, 2.91, 40.11], [-4.7, 7.64, 40.03], [-1.32, 5.26, 40.03], [-3.78, 5.19, 39.94], [-0.54, 6.49, 38.03], [-1.3, 1.66, 37.95], [-4.68, 4.05, 37.94], [-3.77, 8.77, 37.86], [-3.97, 5.26, 35.92], [-1.39, 5.2, 35.93], [-4.62, 7.62, 35.87], [-0.33, 2.81, 35.78], [-3.85, 8.83, 33.87], [-4.57, 4.09, 33.61], [-1.36, 1.54, 33.95], [-0.36, 6.42, 33.87], [-0.84, 2.92, 32.03], [1.82, 2.67, 31.95], [-0.83, 5.43, 31.72], [-3.32, 5.46, 31.71]], "relaxed_positions_A": [[-1.69, 6.9, 8.17], [-3.38, 5.9, 7.65], [-3.38, 9.56, 9.47], [-5.07, 3.61, 9.49], [-1.69, 7.16, 11.19], [-3.38, 5.97, 11.17], [-3.38, 4.78, 12.87], [-1.69, 8.37, 12.87], [-1.69, 7.17, 14.56], [-3.38, 5.98, 14.56], [-3.38, 4.78, 16.25], [-5.07, 3.59, 16.25], [-1.69, 7.17, 17.94], [-3.38, 5.98, 17.94], [-3.38, 9.56, 19.63], [-5.07, 3.59, 19.63], [-1.69, 7.17, 21.32], [-3.38, 5.98, 21.32], [-3.38, 4.78, 23.01], [-5.07, 3.59, 23.01], [-1.69, 7.17, 24.7], [-3.38, 5.98, 24.7], [-3.4, 4.77, 26.4], [-1.7, 8.36, 26.39], [-1.73, 7.16, 28.06], [-3.38, 5.94, 28.14], [-3.44, 4.64, 29.82], [-1.72, 8.21, 29.89], [-5.07, 6.9, 8.17], [-0.0, 1.12, 7.65], [-0.0, 4.78, 9.47], [1.69, 3.61, 9.49], [-5.07, 7.16, 11.19], [0.0, 1.19, 11.17], [0.0, 0.0, 12.87], [1.69, 3.59, 12.87], [1.69, 2.39, 14.56], [0.0, 1.2, 14.56], [0.0, 0.0, 16.25], [1.69, 3.59, 16.25], [-5.07, 7.17, 17.94], [0.0, 1.2, 17.94], [0.0, 4.78, 19.63], [1.69, 3.59, 19.63], [1.69, 2.39, 21.32], [0.0, 1.2, 21.32], [0.0, 0.0, 23.01], [1.69, 3.59, 23.01], [-5.07, 7.17, 24.7], [0.0, 1.2, 24.7], [-6.75, 4.77, 26.36], [1.7, 3.59, 26.38], [-5.04, 7.19, 28.06], [0.04, 1.25, 28.04], [-3.3, 9.35, 29.38], [1.68, 3.75, 29.68], [-1.69, 2.12, 8.17], [-0.0, 5.9, 7.65], [-3.38, 4.78, 9.47], [-1.69, 3.61, 9.49], [-1.69, 2.38, 11.19], [0.0, 5.97, 11.17], [0.0, 4.78, 12.87], [-1.69, 3.59, 12.87], [-1.69, 2.39, 14.56], [0.0, 5.98, 14.56], [0.0, 4.78, 16.25], [-1.69, 3.59, 16.25], [-1.69, 2.39, 17.94], [0.0, 5.98, 17.94], [-3.38, 4.78, 19.63], [-1.69, 3.59, 19.63], [-1.69, 2.39, 21.32], [0.0, 5.98, 21.32], [0.0, 4.78, 23.01], [-1.69, 3.59, 23.01], [-1.69, 2.39, 24.7], [0.0, 5.98, 24.7], [-0.0, 4.78, 26.39], [-1.69, 3.59, 26.39], [-1.69, 2.34, 28.04], [-0.03, 6.0, 28.06], [-0.06, 4.89, 29.75], [-1.64, 3.55, 29.69], [-4.05, 5.27, 52.85], [-1.59, 4.92, 52.08], [1.73, 2.55, 52.04], [-0.61, 2.59, 52.67], [2.78, 4.13, 50.52], [-4.74, 4.1, 50.57], [-1.36, 1.69, 50.51], [-0.44, 6.43, 50.33], [-0.6, 2.91, 48.47], [2.02, 2.85, 48.34], [-1.37, 5.26, 48.34], [-3.84, 5.18, 48.31], [-0.58, 6.51, 46.38], [-1.35, 1.67, 46.29], [-4.73, 4.07, 46.29], [-3.81, 8.79, 46.2], [-3.95, 5.3, 44.29], [-1.33, 5.25, 44.21], [2.05, 2.87, 44.21], [-0.42, 2.8, 44.12], [2.83, 4.1, 42.21], [-4.7, 4.05, 42.13], [-1.32, 1.66, 42.12], [-0.41, 6.38, 42.04], [-0.54, 2.9, 40.13], [-4.69, 7.62, 40.05], [-1.31, 5.24, 40.04], [-3.77, 5.17, 39.96], [-0.53, 6.47, 38.05], [-1.3, 1.64, 37.96], [-4.68, 4.04, 37.96], [-3.76, 8.75, 37.87], [-3.99, 5.24, 35.92], [-1.4, 5.18, 35.94], [-4.61, 7.61, 35.88], [-0.32, 2.8, 35.81], [-3.84, 8.83, 33.88], [-4.56, 4.06, 33.59], [-1.36, 1.53, 33.98], [-0.36, 6.4, 33.9], [-0.85, 2.89, 32.02], [1.79, 2.65, 31.98], [-0.8, 5.43, 31.73], [-3.31, 5.47, 31.71]], "largest_force_eV_per_A": 0.038}, "run_times": ["structure search with the learned potential PET-MAD and D3 (128 atoms): 260 s on 16 vCPUs (AMD EPYC).", "r²SCAN+rVV10 potentials and edges of a bulk crystal in our DFT code, 2 runs (2 to 4 atoms): 4 s each on 16 vCPUs (AMD EPYC).", "HSE06 band edges of a bulk crystal in our DFT code, 2 runs (2 to 4 atoms): 7 to 8 s each on 16 vCPUs (AMD EPYC, Intel Xeon).", "r²SCAN+rVV10 relaxation of a slab in our DFT code, 3 runs (44 to 128 atoms): 54 to 165 s each on 16 vCPUs (AMD EPYC).", "r²SCAN+rVV10 single point of a slab in our DFT code, 3 runs (44 to 128 atoms): 45 to 152 s each on 16 vCPUs (AMD EPYC)."]}